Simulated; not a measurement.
{"formula": "Mg2Sb", "space_group": "I4/mmm", "property": "orbital make-up of the electronic states", "method": {"name": "r²SCAN, with Löwdin's projections of the states", "program": "our DFT code", "known_error": "In our tests on 61 crystals, our DFT code and VASP agreed within 0.05 eV on a centre and 1 point on a share nine times in ten, but another choice of orbitals often changes a share by 10 to 60% of itself, and typically moves a centre by 0.1 eV, or by 0.3 for an early metal's d and 0.7 for a metal's p."}, "notes": ["Our DFT code projects the states on free atoms' orbitals, made orthogonal by Löwdin's method, and our own script averages over energy, so counts and shares are approximate.", "A shell's centre is the mean energy of the middle 80% of its filled states, over all its element's atoms, and its marks are the means around their 10% and 90% points. Its count includes its share of the bonds, so a formally empty shell has one too.", "Energies are from the Fermi level, and states are counted down to −17 eV. A shell may have gaps between its marks, so its centre is a mean and needn't be a level. Weight in a distant band can pull a mark far out, and the centre too.", "Densities of states are of both spins, and are converged to about 5%, except beside narrow peaks and in dips. Those at the Fermi level are averaged over about 0.1 eV, so beside a steep edge they take in its tail.", "These states are calculated without spin–orbit coupling, which would split Sb 5p."], "caution": "Some of these results are doubtful; see the notes after them.", "values": {"filled_shells": {"Sb 5s": {"electrons_per_atom": 1.8, "centre_eV": -9.81, "lower_mark_eV": -10.7, "upper_mark_eV": -5.9}, "Sb 5p": {"electrons_per_atom": 4.8, "centre_eV": -3.09, "lower_mark_eV": -5.2, "upper_mark_eV": -1.1}}, "states_at_the_fermi_level_per_eV_per_atom": 0.2, "mean_states_per_eV_per_atom_in_ranges_from_the_fermi_level": {"−1.5 to 0 eV": 0.28, "−0.3 to 0 eV": 0.24, "0 to 0.3 eV": 0.2, "0 to 1.5 eV": 0.28}, "shares_at_the_fermi_level_percent": {"Sb 5p": 37, "Sb 5s": 3, "the rest": 60}, "states_at_the_fermi_level_per_eV_per_atom_of_its_element": {"Sb 5s": 0.019, "Sb 5p": 0.22}}, "structure": {"cell": {"a": 4.356, "c": 14.787}, "sites": [["Mg", "4c", 0, 0.5, 0], ["Mg", "4e", 0, 0, 0.163], ["Sb", "4e", 0, 0, 0.3591]], "relaxed_in": "r²SCAN", "starting_structure": "a guess, made by putting other elements into another crystal's structure, and relaxing or resizing it with learned potentials"}, "ground_state": {"method": "r²SCAN", "program": "our DFT code", "energy_above_hull_meV_per_atom": 75, "magnetic_order": "none"}, "notes_on_the_results": {"notes": ["Within 1.5 eV of the Fermi level the density of states, per eV and atom and averaged over about 0.1 eV, is highest (0.51) at the upper end of that range. Within 1.5 eV of the Fermi level it is lowest (0.17) at +0.45 eV.", "The rest of the states lies in shells that aren't named, such as most elements' outer s, or in no orbital, as between the atoms. At the Fermi level it is so large that the named shells are a poor description. Most metals' empty p shells aren't projected on, so their neighbours' counts and shares take in part of that weight."]}, "run_times": {"this_property": ["Our DFT code, r²SCAN single point with density of states (6 atoms, 9×9×9 k-mesh, 16×16×16 k-mesh for the density of states): 12 s on 16 vCPUs (AMD EPYC)."]}}